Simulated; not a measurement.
{"material": "Fm-3m HfN(100) on Aea2 Si₂CN₄(100)", "family": "metals on semiconductors and insulators", "design": {"substrate": "Si2CN4", "film": "HfN", "fit": 1}, "method": "One abrupt interface between two stoichiometric slabs in vacuum, at 0 K, with the film strained to the substrate. Indices are on the axes of each space group's standard setting. Each crystal was relaxed beforehand in r²SCAN+rVV10 in VASP. The learned potential PET-MAD ranked its faces and endings, and with D3 chose the arrangement, and but for magnetic metals and some other magnets set the film's thinning and inner displacements and each slab's far face, which DFT holds as they are. r²SCAN+rVV10 in our DFT code (PAW, 480 eV, dipole correction) relaxed up to 6 Å on each side of the interface, and the same atoms of each slab alone, for up to three pairs of endings. The values are those of the pair with the highest work of separation less the cost of its two cuts, which is the potential's less what the bare slabs gain in DFT. Band edges are those of the unstrained bulk crystals in HSE06, plus any spin–orbit shift from r²SCAN in VASP, lined up by the atoms' potentials in each slab's middle, and followed to the interface along any field there.", "check_against_measurements": {"summary": "The barriers were compared with published measurements on 249 pairs, whatever face was measured and with a pair's two barriers related by its measured gap, and were 0.45 eV off for electrons and 0.53 for holes (root mean square), with the largest misses on wide gaps. Their differences between two substrates under one metal beat predicting none, though for electrons only narrowly without the gaps of over 5 eV, but those between two metals on one substrate didn't: they were 0.44 eV off against 0.38, though 70% of those measured at 0.2 eV or more had the right sign. The works were compared with those of 62 pairs, mostly from liquid drops on ceramics or glass and then raised by 28% (the median by which the solid metals' calculated surface energies exceed their liquids' measured surface tensions), and were 0.76 J/m² too high on average, most of all on nitrides, SiC and diamond, and their differences were worse than predicting none (1.04 against 0.54 J/m²). The dipole is unchecked. Where two metals' barriers were calculated to differ by 0.65 eV or more, the measured difference was typically a third of that, so a ranking of metals is the calculation's, and may not hold in real contacts. The 25 electron barriers that were calculated at 0.6 eV or less, with 1.5 eV or more for holes, were 0.5 eV too low on average. About a fifth of the library was added after this comparison: most of its magnets, ordered alloys and semimetals, every crystal of over 24 atoms, and those with Pr, Nd or a noble gas. Eleven electron barriers with those metals, seven of them Cr's, were then 0.77 eV off, or 0.43 without Cr on BN, which was 2.2 eV too low. Three more were stopped unfinished.", "properties": {"electron barrier": {"bar": "missed, with an error in a change of substrate of 0.63 eV, against a bar of 0.40 and 1.31 for predicting no change", "least_change_taken_as_resolved": "0.65 eV"}, "hole barrier": {"bar": "missed, with an error in a change of substrate of 0.80 eV, against a bar of 0.40 and 1.71 for predicting no change", "least_change_taken_as_resolved": "0.8 eV"}}, "failed": {"a barrier's change between two metals on one substrate": "an error of 0.44 eV, against a bar of 0.40 and 0.38 for predicting no change", "work of separation": "an error in a change of 1.04 J/m², against a bar of 0.45 and 0.54 for predicting no change"}}, "known_limit": "Against measurements of liquid metals on crystals with a gap, this method's works of separation did worse than predicting no change. They are those of ideal, clean faces, and can be many times the measured ones, above all on diamond, SiC and nitrides. Our DFT code often warns that a k-mesh, which is shifted off Γ, lacks the crystal's symmetry. For 107 bulk crystals with that warning, the HSE06 gaps were within 0.1 eV of VASP's. Its effect on the slabs is untested.", "warnings": ["Nothing tests how far the two crystals would react in time, or whether this interface could be grown. Other faces, endings or oxygen contents can give very different values."], "substrate": {"formula": "Si2CN4", "space_group": "Aea2", "lattice_lengths_A": [5.447, 13.937, 4.835], "face": "(100)", "cells_in_the_ending": 1, "outer_planes_before_relaxing": "SiN, CN₂ at 0.7 Å, SiN at 1.3 Å, SiN at 2.8 Å", "on_the_relaxed_bare_face": "each element's outermost atom lies at a depth of 0.0 Å for N, 0.4 Å for C and 0.5 Å for Si", "hse06_gap_eV": 5.77, "r2scan_rvv10_gap_without_spin_orbit_coupling_eV": 4.9, "spin_orbit_coupling_included": false, "bare_ionisation_energy_eV": 7.69, "bare_electron_affinity_eV": 1.92}, "film": {"formula": "HfN", "space_group": "Fm-3m", "lattice_lengths_A": [4.514, 4.514, 4.514], "face": "(100)", "cells_in_the_ending": 1, "outer_planes_before_relaxing": "HfN, HfN at 2.3 Å", "on_the_relaxed_bare_face": "each element's outermost atom lies at a depth of 0.0 Å for N and 0.2 Å for Hf", "note": "The lattice lengths are the unstrained crystal's, and the bare levels the strained film's.", "bare_work_function_eV": 2.2}, "fit": "10 cells of HfN(100) on 3 of Si₂CN₄(100), with [021] along [01-3], in 101.1 Å² and 267 atoms; the film is strained by +1.6% and −2.4% in the plane and +0.4% along its normal", "values": {"electron_barrier_eV": 2.62, "hole_barrier_eV": 3.15, "work_of_separation_J_per_m2": 1.93, "shortest_distance_across_A": 1.81, "interface_dipole_eV": -2.34}, "standard_errors": {}, "definitions": {"electron_barrier_eV": "The substrate's conduction edge less the Fermi level.", "hole_barrier_eV": "The Fermi level less the substrate's valence edge.", "work_of_separation_J_per_m2": "The energy to part the interface into two relaxed slabs, with the film still strained.", "shortest_distance_across_A": "The shortest distance between an atom of the substrate and one of the film.", "interface_dipole_eV": "How far joining raises the film's levels against the substrate's, from where a common vacuum level puts them."}, "search": ["the learned potential PET-MAD, with D3's dispersion, relaxed 32 placings, and has a work of separation of 1.74 J/m² for this one", "Si₂CN₄ ends, before relaxing and in one cell of its face, in SiN, CN₂ at 0.7 Å, SiN at 1.3 Å, SiN at 2.8 Å", "HfN ends, before relaxing and in one cell of its face, in HfN, HfN at 2.3 Å"], "other_endings": [], "bonding": "shortest distance across 1.81 Å (N–Si, the film's atom first); contacts within 1.17 times their covalent radii and 0.7 Å of both atoms' shortest: N–Si 1.0 per nm² at 1.81 Å, Hf–N 5.9 per nm² at 2.08–2.62 Å, Hf–Si 2.0 per nm² at 2.59–2.74 Å", "structure": {"cell_A": [[7.253, 6.968, 0.0], [-7.253, 6.968, 0.0], [0.0, 0.0, 44.8]], "symbols": "N Si N C N Si N N Si N C N Si N N Si N C N Si N N Si N C N Si N N Si N C N Si N N Si N C N Si N N Si N C N Si N N Si N C N Si N N Si N C N Si N N Si N C N Si N N Si N C N Si N N Si N C N Si N N Si N C N Si N N Si N C N Si N N Si N C N Si N N Si N C N Si N N Si N C N Si N N Si N C N Si N N Si N C N Si N N Si N C N Si N N Si N C N Si N Hf N Hf N Hf N Hf N Hf N Hf N Hf N Hf N Hf N Hf N Hf N Hf N Hf N Hf N Hf N Hf N Hf N Hf N Hf N Hf N Hf N Hf N Hf N Hf N Hf N Hf N Hf N Hf N Hf N Hf N Hf N Hf N Hf N Hf N Hf N Hf N Hf N Hf N Hf N Hf N Hf N Hf N Hf N Hf N Hf N Hf N Hf N Hf N Hf N Hf N Hf N Hf N Hf N Hf N Hf N Hf N Hf N Hf N Hf N Hf N", "substrate_atoms": 147, "positions_from_the_learned_potential_A": [[1.68, 9.65, 6.8], [0.19, 9.3, 7.29], [-0.53, 7.8, 7.22], [-0.29, 6.6, 7.25], [-4.99, 5.42, 7.28], [2.4, 10.76, 7.81], [-0.75, 10.46, 8.09], [1.68, 10.71, 9.43], [0.0, 11.07, 9.55], [-0.27, 12.73, 9.73], [2.2, 6.93, 10.03], [2.19, 8.1, 10.32], [2.42, 9.76, 10.65], [-0.75, 10.16, 10.81], [1.68, 10.14, 12.17], [0.01, 9.78, 12.32], [-0.27, 8.16, 12.7], [-0.24, 6.97, 12.85], [-5.11, 5.77, 12.99], [2.42, 11.12, 13.37], [-0.74, 10.77, 13.53], [1.68, 10.77, 14.89], [0.01, 11.12, 15.04], [-0.27, 12.74, 15.43], [2.18, 6.97, 15.57], [2.14, 8.16, 15.71], [2.42, 9.78, 16.09], [-0.74, 10.14, 16.25], [1.68, 10.14, 17.61], [0.01, 9.78, 17.77], [-0.27, 8.16, 18.15], [-0.24, 6.97, 18.29], [-5.11, 5.77, 18.43], [2.42, 11.12, 18.82], [-0.74, 10.77, 18.97], [1.67, 10.77, 20.32], [-0.0, 11.1, 20.48], [-0.3, 12.7, 20.94], [2.21, 6.92, 20.97], [2.23, 8.12, 20.98], [2.45, 9.73, 21.43], [-0.76, 10.06, 21.64], [1.7, 10.08, 22.94], [0.1, 9.5, 23.01], [0.08, 7.73, 22.98], [-0.41, 6.81, 23.56], [-4.68, 5.99, 23.27], [2.37, 11.28, 24.07], [-0.68, 9.89, 24.43], [-3.15, 9.65, 6.8], [-4.64, 9.3, 7.29], [-5.37, 7.8, 7.22], [-5.12, 6.6, 7.25], [4.68, 5.42, 7.28], [-2.44, 10.76, 7.81], [1.66, 3.5, 8.09], [-3.16, 10.71, 9.43], [2.42, 4.1, 9.55], [2.15, 5.76, 9.73], [-2.63, 6.93, 10.03], [-2.65, 8.1, 10.32], [-2.41, 9.76, 10.65], [1.67, 3.19, 10.81], [-3.15, 10.14, 12.17], [2.42, 2.82, 12.32], [-5.11, 8.16, 12.7], [-5.08, 6.97, 12.85], [4.56, 5.77, 12.99], [-2.41, 11.12, 13.37], [1.68, 3.8, 13.53], [-3.15, 10.77, 14.89], [2.42, 4.15, 15.04], [2.14, 5.77, 15.43], [-2.66, 6.97, 15.57], [-2.69, 8.16, 15.71], [-2.41, 9.78, 16.09], [1.68, 3.17, 16.25], [-3.15, 10.14, 17.61], [2.42, 2.82, 17.77], [-5.11, 8.16, 18.15], [-5.08, 6.97, 18.29], [4.56, 5.77, 18.43], [-2.41, 11.12, 18.82], [1.68, 3.8, 18.97], [-3.18, 10.72, 20.32], [2.41, 4.1, 20.51], [2.14, 5.72, 20.97], [-2.66, 6.95, 21.12], [-2.78, 8.12, 21.41], [-2.46, 9.79, 21.57], [1.69, 3.12, 21.78], [-3.18, 10.37, 23.05], [2.4, 3.06, 23.37], [-4.85, 8.3, 24.11], [-4.77, 7.14, 23.62], [5.52, 5.79, 24.3], [-2.14, 10.86, 24.37], [1.47, 4.14, 24.38], [-0.73, 2.68, 6.8], [-2.22, 2.33, 7.29], [4.3, 7.8, 7.22], [4.55, 6.6, 7.25], [-0.15, 5.42, 7.28], [-0.02, 3.79, 7.81], [-3.17, 3.5, 8.09], [-0.74, 3.74, 9.43], [-2.42, 4.1, 9.55], [-2.69, 5.76, 9.73], [7.04, 6.93, 10.03], [-0.23, 1.13, 10.32], [0.0, 2.79, 10.65], [-3.16, 3.19, 10.81], [-0.74, 3.17, 12.17], [-2.41, 2.82, 12.32], [4.56, 8.16, 12.7], [4.59, 6.97, 12.85], [-0.27, 5.77, 12.99], [0.01, 4.15, 13.37], [-3.15, 3.8, 13.53], [-0.74, 3.8, 14.89], [-2.41, 4.15, 15.04], [-2.69, 5.77, 15.43], [7.01, 6.97, 15.57], [-0.27, 1.2, 15.71], [0.01, 2.82, 16.09], [-3.15, 3.17, 16.25], [-0.74, 3.17, 17.61], [-2.41, 2.82, 17.77], [4.56, 8.16, 18.15], [4.59, 6.97, 18.29], [-0.27, 5.77, 18.43], [0.01, 4.15, 18.82], [-3.15, 3.8, 18.97], [-0.71, 3.77, 20.37], [-2.38, 4.14, 20.47], [-2.59, 5.78, 20.88], [7.03, 6.93, 21.09], [-0.23, 1.15, 21.28], [0.01, 2.78, 21.59], [-3.13, 3.09, 21.62], [-0.81, 3.12, 23.12], [-2.48, 2.68, 23.14], [4.68, 7.9, 23.37], [5.1, 6.85, 23.78], [-0.89, 5.86, 24.21], [-0.24, 4.21, 24.32], [-3.29, 3.56, 24.34], [-3.68, 5.55, 37.8], [-4.41, 7.64, 38.0], [-4.41, 7.64, 35.64], [-3.68, 5.55, 35.66], [-3.69, 5.55, 33.38], [-4.41, 7.64, 33.38], [-4.41, 7.63, 31.11], [-3.68, 5.55, 31.14], [-3.66, 5.55, 28.84], [-4.41, 7.63, 28.77], [-4.43, 7.68, 26.51], [-3.66, 5.59, 26.6], [-0.78, 4.16, 37.8], [-1.51, 6.25, 38.0], [-1.51, 6.25, 35.64], [-0.78, 4.16, 35.66], [-0.78, 4.16, 33.38], [-1.51, 6.25, 33.38], [-1.51, 6.25, 31.08], [-0.79, 4.15, 31.11], [-0.79, 4.16, 28.89], [-1.5, 6.23, 28.73], [-1.48, 6.27, 26.48], [-0.74, 4.04, 26.08], [2.12, 2.76, 37.8], [1.39, 4.85, 38.0], [1.39, 4.85, 35.64], [2.12, 2.76, 35.66], [2.12, 2.76, 33.38], [1.39, 4.85, 33.38], [1.38, 4.86, 31.11], [2.12, 2.76, 31.18], [2.11, 2.75, 28.94], [1.38, 4.85, 28.79], [1.52, 4.82, 26.47], [2.13, 2.74, 26.74], [2.12, 9.73, 37.8], [1.39, 11.82, 38.0], [1.39, 11.82, 35.64], [2.12, 9.73, 35.66], [2.12, 9.73, 33.38], [1.39, 11.82, 33.38], [1.4, 11.82, 31.12], [2.12, 9.73, 31.16], [2.1, 9.74, 28.89], [1.41, 11.83, 28.82], [1.38, 11.84, 26.6], [2.07, 9.7, 26.64], [5.02, 8.34, 37.8], [-2.96, 3.46, 38.0], [-2.96, 3.46, 35.64], [5.02, 8.34, 35.66], [5.02, 8.34, 33.38], [-2.96, 3.46, 33.38], [-2.96, 3.46, 31.11], [5.01, 8.34, 31.14], [5.01, 8.36, 28.87], [-2.96, 3.46, 28.78], [-3.04, 3.45, 26.38], [4.99, 8.33, 26.57], [-6.58, 6.94, 37.8], [-0.06, 2.07, 38.0], [-0.06, 2.07, 35.64], [-6.58, 6.94, 35.66], [-6.59, 6.94, 33.38], [-0.06, 2.07, 33.38], [-0.07, 2.06, 31.09], [-6.58, 6.94, 31.16], [-6.59, 6.93, 28.89], [-0.07, 2.06, 28.81], [-0.05, 2.0, 26.7], [-6.6, 6.94, 26.55], [0.67, 6.94, 37.8], [-0.06, 9.03, 38.0], [-0.06, 9.03, 35.64], [0.67, 6.94, 35.66], [0.67, 6.94, 33.38], [-0.06, 9.03, 33.38], [-0.06, 9.02, 31.12], [0.66, 6.94, 31.13], [0.63, 6.94, 28.84], [-0.06, 9.03, 28.78], [-0.13, 9.13, 26.37], [0.68, 6.97, 26.56], [3.57, 5.55, 37.8], [2.84, 7.64, 38.0], [2.84, 7.64, 35.64], [3.57, 5.55, 35.66], [3.57, 5.55, 33.38], [2.84, 7.64, 33.38], [2.83, 7.64, 31.1], [3.57, 5.55, 31.18], [3.54, 5.55, 28.92], [2.83, 7.64, 28.82], [2.81, 7.65, 26.71], [3.54, 5.57, 26.66], [-0.78, 11.12, 37.8], [5.75, 6.25, 38.0], [5.74, 6.25, 35.64], [-0.78, 11.12, 35.66], [-0.78, 11.12, 33.38], [5.74, 6.25, 33.38], [5.75, 6.26, 31.12], [-0.78, 11.12, 31.18], [-0.77, 11.13, 28.94], [5.73, 6.25, 28.82], [5.71, 6.21, 26.56], [-0.75, 11.17, 26.79], [-2.23, 8.34, 37.8], [-2.96, 10.43, 38.0], [-2.96, 10.43, 35.64], [-2.23, 8.34, 35.66], [-2.24, 8.34, 33.38], [-2.96, 10.43, 33.38], [-2.96, 10.42, 31.14], [-2.23, 8.34, 31.16], [-2.22, 8.31, 28.88], [-2.94, 10.42, 28.94], [-3.0, 10.41, 26.78], [-2.24, 8.32, 26.59]], "relaxed_positions_A": [[1.68, 9.65, 6.8], [0.19, 9.3, 7.29], [-0.53, 7.8, 7.22], [-0.29, 6.6, 7.25], [-4.99, 5.42, 7.28], [2.4, 10.76, 7.81], [-0.75, 10.46, 8.09], [1.68, 10.71, 9.43], [0.0, 11.07, 9.55], [-0.27, 12.73, 9.73], [2.2, 6.93, 10.03], [2.19, 8.1, 10.32], [2.42, 9.76, 10.65], [-0.75, 10.16, 10.81], [1.68, 10.14, 12.17], [0.01, 9.78, 12.32], [-0.27, 8.16, 12.7], [-0.24, 6.97, 12.85], [-5.11, 5.77, 12.99], [2.42, 11.12, 13.37], [-0.74, 10.77, 13.53], [1.68, 10.77, 14.89], [0.01, 11.12, 15.04], [-0.27, 12.74, 15.43], [2.18, 6.97, 15.57], [2.14, 8.16, 15.71], [2.42, 9.78, 16.09], [-0.74, 10.14, 16.25], [1.68, 10.14, 17.61], [0.01, 9.78, 17.77], [-0.27, 8.16, 18.15], [-0.24, 6.97, 18.29], [-5.11, 5.77, 18.43], [2.42, 11.12, 18.82], [-0.74, 10.77, 18.97], [1.67, 10.78, 20.31], [-0.01, 11.1, 20.49], [-0.32, 12.72, 20.91], [2.21, 6.93, 20.94], [2.22, 8.14, 20.95], [2.45, 9.74, 21.44], [-0.76, 10.07, 21.65], [1.69, 10.1, 22.93], [0.09, 9.51, 23.03], [0.11, 7.74, 23.0], [-0.38, 6.81, 23.55], [-4.69, 6.0, 23.35], [2.37, 11.28, 24.09], [-0.69, 9.89, 24.44], [-3.15, 9.65, 6.8], [-4.64, 9.3, 7.29], [-5.37, 7.8, 7.22], [-5.12, 6.6, 7.25], [4.68, 5.42, 7.28], [-2.44, 10.76, 7.81], [1.66, 3.5, 8.09], [-3.16, 10.71, 9.43], [2.42, 4.1, 9.55], [2.15, 5.76, 9.73], [-2.63, 6.93, 10.03], [-2.65, 8.1, 10.32], [-2.41, 9.76, 10.65], [1.67, 3.19, 10.81], [-3.15, 10.14, 12.17], [2.42, 2.82, 12.32], [-5.11, 8.16, 12.7], [-5.08, 6.97, 12.85], [4.56, 5.77, 12.99], [-2.41, 11.12, 13.37], [1.68, 3.8, 13.53], [-3.15, 10.77, 14.89], [2.42, 4.15, 15.04], [2.14, 5.77, 15.43], [-2.66, 6.97, 15.57], [-2.69, 8.16, 15.71], [-2.41, 9.78, 16.09], [1.68, 3.17, 16.25], [-3.15, 10.14, 17.61], [2.42, 2.82, 17.77], [-5.11, 8.16, 18.15], [-5.08, 6.97, 18.29], [4.56, 5.77, 18.43], [-2.41, 11.12, 18.82], [1.68, 3.8, 18.97], [-3.18, 10.72, 20.31], [2.4, 4.11, 20.52], [2.13, 5.73, 20.94], [-2.68, 6.96, 21.12], [-2.79, 8.13, 21.4], [-2.47, 9.8, 21.58], [1.68, 3.13, 21.77], [-3.19, 10.38, 23.04], [2.39, 3.07, 23.38], [-4.9, 8.34, 24.08], [-4.79, 7.17, 23.62], [5.51, 5.77, 24.25], [-2.15, 10.87, 24.37], [1.47, 4.15, 24.39], [-0.73, 2.68, 6.8], [-2.22, 2.33, 7.29], [4.3, 7.8, 7.22], [4.55, 6.6, 7.25], [-0.15, 5.42, 7.28], [-0.02, 3.79, 7.81], [-3.17, 3.5, 8.09], [-0.74, 3.74, 9.43], [-2.42, 4.1, 9.55], [-2.69, 5.76, 9.73], [7.04, 6.93, 10.03], [-0.23, 1.13, 10.32], [0.0, 2.79, 10.65], [-3.16, 3.19, 10.81], [-0.74, 3.17, 12.17], [-2.41, 2.82, 12.32], [4.56, 8.16, 12.7], [4.59, 6.97, 12.85], [-0.27, 5.77, 12.99], [0.01, 4.15, 13.37], [-3.15, 3.8, 13.53], [-0.74, 3.8, 14.89], [-2.41, 4.15, 15.04], [-2.69, 5.77, 15.43], [7.01, 6.97, 15.57], [-0.27, 1.2, 15.71], [0.01, 2.82, 16.09], [-3.15, 3.17, 16.25], [-0.74, 3.17, 17.61], [-2.41, 2.82, 17.77], [4.56, 8.16, 18.15], [4.59, 6.97, 18.29], [-0.27, 5.77, 18.43], [0.01, 4.15, 18.82], [-3.15, 3.8, 18.97], [-0.71, 3.78, 20.36], [-2.39, 4.14, 20.49], [-2.63, 5.78, 20.87], [7.0, 6.94, 21.08], [-0.25, 1.16, 21.27], [0.01, 2.8, 21.61], [-3.13, 3.09, 21.63], [-0.81, 3.12, 23.14], [-2.49, 2.68, 23.17], [4.64, 7.9, 23.42], [5.08, 6.84, 23.78], [-0.9, 5.87, 24.18], [-0.23, 4.22, 24.34], [-3.3, 3.57, 24.36], [-3.68, 5.55, 37.81], [-4.4, 7.64, 38.01], [-4.4, 7.64, 35.64], [-3.68, 5.54, 35.66], [-3.68, 5.55, 33.39], [-4.41, 7.64, 33.39], [-4.41, 7.63, 31.08], [-3.68, 5.54, 31.17], [-3.66, 5.54, 28.88], [-4.4, 7.63, 28.75], [-4.41, 7.67, 26.56], [-3.65, 5.58, 26.62], [-0.78, 4.15, 37.81], [-1.5, 6.24, 38.01], [-1.5, 6.24, 35.64], [-0.78, 4.15, 35.66], [-0.78, 4.15, 33.39], [-1.5, 6.24, 33.39], [-1.51, 6.25, 31.04], [-0.78, 4.16, 31.16], [-0.78, 4.16, 28.93], [-1.49, 6.23, 28.72], [-1.5, 6.28, 26.51], [-0.74, 4.04, 26.07], [2.12, 2.76, 37.81], [1.4, 4.85, 38.01], [1.4, 4.85, 35.64], [2.12, 2.76, 35.66], [2.12, 2.76, 33.39], [1.4, 4.85, 33.39], [1.39, 4.85, 31.08], [2.13, 2.76, 31.21], [2.12, 2.76, 28.95], [1.38, 4.84, 28.76], [1.55, 4.82, 26.5], [2.12, 2.73, 26.75], [2.12, 9.73, 37.81], [1.4, 11.82, 38.01], [1.4, 11.82, 35.64], [2.12, 9.73, 35.66], [2.12, 9.73, 33.39], [1.4, 11.82, 33.39], [1.4, 11.82, 31.09], [2.12, 9.73, 31.19], [2.1, 9.74, 28.9], [1.41, 11.83, 28.81], [1.39, 11.84, 26.59], [2.07, 9.7, 26.65], [5.03, 8.33, 37.81], [-2.95, 3.45, 38.01], [-2.95, 3.45, 35.64], [5.03, 8.33, 35.66], [5.02, 8.33, 33.39], [-2.95, 3.46, 33.39], [-2.96, 3.45, 31.07], [5.02, 8.33, 31.18], [5.01, 8.36, 28.9], [-2.96, 3.46, 28.75], [-3.02, 3.44, 26.42], [5.02, 8.33, 26.61], [-6.58, 6.94, 37.81], [-0.05, 2.06, 38.01], [-0.05, 2.06, 35.64], [-6.58, 6.94, 35.66], [-6.58, 6.94, 33.39], [-0.05, 2.06, 33.39], [-0.05, 2.05, 31.05], [-6.58, 6.94, 31.2], [-6.57, 6.93, 28.92], [-0.07, 2.05, 28.79], [-0.03, 2.0, 26.7], [-6.6, 6.94, 26.58], [0.67, 6.94, 37.81], [-0.05, 9.03, 38.01], [-0.05, 9.03, 35.64], [0.67, 6.94, 35.66], [0.67, 6.94, 33.39], [-0.05, 9.03, 33.39], [-0.05, 9.03, 31.09], [0.67, 6.94, 31.17], [0.65, 6.94, 28.87], [-0.06, 9.03, 28.75], [-0.1, 9.12, 26.39], [0.68, 6.96, 26.57], [3.57, 5.55, 37.81], [2.85, 7.64, 38.01], [2.85, 7.64, 35.64], [3.57, 5.54, 35.66], [3.57, 5.55, 33.39], [2.85, 7.64, 33.39], [2.84, 7.64, 31.06], [3.58, 5.55, 31.21], [3.54, 5.54, 28.94], [2.83, 7.64, 28.79], [2.82, 7.65, 26.7], [3.56, 5.57, 26.67], [-0.78, 11.12, 37.81], [5.75, 6.24, 38.01], [5.75, 6.24, 35.64], [-0.78, 11.12, 35.66], [-0.78, 11.12, 33.39], [5.75, 6.24, 33.39], [5.75, 6.25, 31.09], [-0.78, 11.12, 31.2], [-0.76, 11.12, 28.95], [5.74, 6.25, 28.8], [5.7, 6.2, 26.61], [-0.75, 11.17, 26.79], [-2.23, 8.33, 37.81], [-2.95, 10.42, 38.01], [-2.95, 10.42, 35.64], [-2.23, 8.33, 35.66], [-2.23, 8.33, 33.39], [-2.95, 10.42, 33.39], [-2.95, 10.43, 31.11], [-2.23, 8.34, 31.19], [-2.21, 8.3, 28.9], [-2.94, 10.42, 28.93], [-3.0, 10.4, 26.77], [-2.24, 8.31, 26.6]], "largest_force_eV_per_A": 0.051}, "run_times": ["structure search with the learned potential PET-MAD and D3 (267 atoms): 578 s on 16 vCPUs (Intel Xeon).", "r²SCAN+rVV10 potentials and edges of a bulk crystal in our DFT code (14 atoms): 5 s on 16 vCPUs (AMD EPYC).", "HSE06 band edges of a bulk crystal in our DFT code (14 atoms): 16 s on 16 vCPUs (AMD EPYC).", "r²SCAN+rVV10 relaxation of a slab in our DFT code, 3 runs (120 to 267 atoms): 69 to 1,389 s each on 16 vCPUs (AMD EPYC, Intel Xeon).", "r²SCAN+rVV10 single point of a slab in our DFT code (267 atoms): 519 s on 60 vCPUs (Intel Xeon).", "r²SCAN+rVV10 single point of a slab in our DFT code, 2 runs (120 to 147 atoms): 117 to 148 s each on 16 vCPUs (AMD EPYC, Intel Xeon)."]}